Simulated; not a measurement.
{"property": "cleavage with guests", "host": "Al", "host_structure": "fcc", "plane": "(1 1 1)", "guest": "H between sites", "coverage": "29.04 per nm², which is 2 in 1 of the plane's own cells", "series": ["The cleavage of fcc Al on (1 1 1), with guests between sites, 2 in 1 cell", "The cleavage of fcc Al on (1 1 1), with H between sites"], "definition": "The guests lie in an ordered sheet at the cut. The work of separation is the energy to part the crystal at a cut, per unit area, and so is the sum of the two new faces' energies. The rigid one moves the two sides apart with no atom relaxed, and the traction is its slope with the opening. The relaxed work's change for each guest is the guest's energy on the new face less that in the crystal, which is the segregation energy in Rice and Wang's theory of embrittlement. A negative one weakens the crystal. The number of guests is fixed, as in a fast fracture, and every cell is neutral. The relaxed work takes them from their lowest form in the crystal to their lowest on a face, and the rigid one parts the crystal as it has relaxed around them. The rigid values are those of one cut. The cut one layer further along, or one that leaves the guests on the other half, can be weaker. Other defects of the same atoms in the crystal, such as a guest on a host atom's site, with that atom pushed out, weren't searched, and may be lower. The z axis is the plane's normal, so a slab's upper face is (1 1 1).", "method": "r²SCAN in VASP 6.6.1 (a patched build), on 7 sites that are 16.1 Å thick, in a cell of 2.82 × 2.82 Å at 60°, with about 12.5 Å of vacuum once they're apart. The learned potential PET-MAD ranked the plane's cuts, of which r²SCAN's lowest was taken, and searched the clean faces for a reconstruction in this cell. It then relaxed the guest from a grid over the faces and from just under them, with the second on either face or in a molecule, and from the crystal's empty spheres near the cut, in 359 relaxations. r²SCAN relaxed the lowest forms, and every value and structure here is DFT's. In the crystal the plane's lattice and the cell's lean were held, and its height relaxed on the coarser mesh, so the traction at no opening isn't quite zero. The guest was given no moment of its own in its relaxations. Proposed forms in which a layer peels off, or a whole dense plane of a clean face slides onto other sites, were left out, since in a metastable crystal they begin another phase. The slab's middle, with 1 of its atoms, was held as in the crystal. The rest was relaxed on 192 k-points, and the energy is on 484 k-points, with Methfessel–Paxton smearing of 0.4 eV and, where its faces differ, a dipole correction. A relaxation had that only if the slab has a gap and its two vacuum levels differ by over 1 eV. The closed cell has the same points in the plane, and its cut was opened by lengthening its third vector, with fewer points along that as it opens, which can move the curve's tail by up to 3% of the work. All values are from plane waves to 600 eV and the PAW datasets Al and H_GW. Stresses were corrected for the basis's Pulay stress. The clean cells were run without spin. PBEsol, RPBE and r²SCAN+rVV10 repeated the key energies, and the traction at r²SCAN's peak, as single points on its structures, strained to their own lattices, but for r²SCAN+rVV10, which is on r²SCAN's. The other functionals had the starting moments of r²SCAN's magnetic states, and tried no others. Bader's charges are from critic2. Neighbours are listed out to 3.44 Å, or to 1.22 times the nearest one's distance if that is more, and gaps are those on the k-mesh. There is no spin–orbit coupling, zero-point motion or temperature.", "known_errors": "On the cases calculated so far, the main method passed its check against published measurements, most of them taken from abstracts or at second hand: against hydrogen's measured heats of adsorption on metals, less those of solution, the sign was right in 16 of 16. The size was off by 27% (0.19 eV) at the median of 16, and typically 1.3 times the measured one, and the order was right in 96% of the pairs whose measurements differ by over 30%. In a few tests, a finer k-mesh, a thicker slab or single points in a second code, our DFT code, moved a guest's change in the relaxed work by about 0.01 eV, or under 1% of its cell's work. A harder search of 9 random cases moved none by over 0.01 eV. Those forms are included, but a face, or a guest on a site, may have a lower one too. The changes in the rigid work and the traction depend far more on the guest's form, and on how it lies to the cut: with N in AlN, two equally low forms give the first as 0.0 and −1.0 eV. ", "doubts": ["Some of these results are doubtful; see the notes after them."], "change_in_the_relaxed_work_eV_per_guest": {"r2SCAN": -0.51, "PBEsol": -0.45, "RPBE": -0.61, "r2SCAN+rVV10": -0.51}, "agreement_on_that_change": "The methods agree on the sign. They span 0.16 eV, or 31% of their mean size.", "change_in_the_relaxed_work_percent": {"r2SCAN": -125.6, "PBEsol": -105.1, "RPBE": -180.3, "r2SCAN+rVV10": -106.7}, "relaxed_work_of_separation_J_per_m2": {"with_guests": {"r2SCAN": -0.485, "PBEsol": -0.099, "RPBE": -1.215, "r2SCAN+rVV10": -0.147}, "clean": {"r2SCAN": 1.89, "PBEsol": 1.954, "RPBE": 1.514, "r2SCAN+rVV10": 2.2}}, "peak_traction_GPa": {"clean": {"r2SCAN": 13.6, "PBEsol": 12.1, "RPBE": 10.8, "r2SCAN+rVV10": 14.0}}, "cut": {"bonds_broken_in_the_cell": "3 Al–Al of 2.82 Å", "outermost_atoms": "1 Al on both faces", "gap_between_its_atomic_planes_ang": 2.3}, "perfect_crystal_r2SCAN": {"space_group": "Fm-3m (225)", "conventional_cell_to_which_the_indices_refer": {"a_ang": 3.988}, "atoms": [{"element": "Al", "neighbours_ang": "12 Al at 2.820", "bader_charge_e": 0.0}]}, "guest_in_the_crystal_r2SCAN": {"guests": [{"distance_from_the_cut's_middle_ang": 0.08, "neighbours_ang": "1 Al at 1.719, 1 Al at 1.872, 3 H at 2.028, 6 H at 2.820, 6 Al at 3.303, 6 Al at 3.385", "bader_charge_e": -0.7}, {"distance_from_the_cut's_middle_ang": 1.13, "neighbours_ang": "3 Al at 1.758, 3 H at 2.028, 6 H at 2.820, 3 Al at 3.323, 3 Al at 3.351, 3 Al at 3.361", "bader_charge_e": -1.03}], "expansion_along_the_normal_on_the_coarser_mesh_ang": 1.41, "starts_on_the_coarser_mesh": [{"start": "one of the search's", "ended": "as the one given"}, {"start": "a shake of the best", "energy_eV": 0.0}], "structure": {"cell_ang": [[2.82, 0.0, 0.0], [1.41, 2.442, 0.0], [-1.41, 0.814, 17.533]], "atoms_ang": ["Al 1.167 0.625 1.663", "Al 2.577 1.439 4.015", "Al 3.987 2.253 6.329", "Al 5.397 3.068 8.660", "Al 6.807 3.882 10.983", "Al 8.217 4.696 13.326", "Al 11.037 6.324 15.604", "H 3.987 0.625 -0.056", "H 6.807 5.510 16.267"]}}, "guest_on_a_face_r2SCAN": {"guests": [{"face": "upper", "height_over_the_host's_outermost_atom_ang": 3.29, "neighbours_ang": "1 H at 0.742, 1 H at 2.473, 1 H at 2.628, 1 H at 2.778, 6 H at 2.820, 1 H at 3.048, 1 H at 3.178, 1 H at 3.300, 1 Al at 3.366", "bader_charge_e": -0.01}, {"face": "upper", "height_over_the_host's_outermost_atom_ang": 3.89, "neighbours_ang": "1 H at 0.742, 1 H at 2.473, 1 H at 2.628, 1 H at 2.778, 6 H at 2.820, 1 H at 3.048, 1 H at 3.178, 1 H at 3.300", "bader_charge_e": 0.0}], "work_function_eV": {"upper_face": 3.99, "lower_face": 4.08}, "starts_on_the_coarser_mesh": [{"start": "one of the search's", "ended": "as the one given"}, {"start": "one of the search's", "energy_eV": 0.0}, {"start": "one of the search's", "energy_eV": 0.0}, {"start": "a shake of the best", "energy_eV": 0.0}], "structure": {"cell_ang": [[2.82, 0.0, 0.0], [1.41, 2.442, 0.0], [0.0, 0.0, 30.3]], "atoms_ang": ["Al 1.412 0.815 6.250", "Al 2.821 1.628 8.581", "Al 4.231 2.442 10.887", "Al 5.640 3.256 13.207", "Al 7.050 4.070 15.528", "Al 8.459 4.884 17.834", "Al 9.868 5.697 20.167", "H 9.169 5.845 23.457", "H 9.592 5.762 24.061"]}}, "clean_slab_r2SCAN": {"work_function_eV": 4.08, "largest_move_from_the_crystal's_sites_ang": 0.04}, "rigid_opening_clean_r2SCAN": {"columns": ["opening_ang", "energy_J_per_m2", "traction_GPa"], "rows": ["0 | 0.0 | 0.33", "0.25 | 0.172 | 11.3", "0.45 | 0.428 | 13.6", "0.65 | 0.695 | 12.9", "0.9 | 0.986 | 10.3", "1.4 | 1.387 | 5.84", "2.2 | 1.692 | 2.42", "apart | 1.892 | –"]}, "notes_on_the_results": {"doubts": ["The parted crystal is nearly as low as the guests' form in the crystal, or lower. So that form is probably only metastable, and a crack with the guests on its faces, which wasn't searched, may lie lower.", "The guest has left the face and is nearly free. The forces there are under the relaxation's tolerance, so its height means little."]}, "run_times": ["r²SCAN relaxation of the crystal, in VASP (1 atoms): 97 s on 16 vCPUs (AMD EPYC).", "a search of cuts and their faces on the learned potential PET-MAD (7 atoms): 77 s on 16 vCPUs (AMD EPYC).", "r²SCAN relaxation of a slab, in VASP, 5 runs (7 to 9 atoms): 43 to 661 s each on 16 vCPUs (AMD EPYC, Intel Xeon).", "r²SCAN relaxation of a slab, from a shake, in VASP, 3 runs (7 to 9 atoms): 194 to 216 s each on 16 vCPUs (AMD EPYC).", "a search of faces in a wider cell on the learned potential PET-MAD (7 atoms): 56 s on 16 vCPUs (AMD EPYC).", "a search of a guest's sites on the learned potential PET-MAD (7 atoms): 85 s on 16 vCPUs (AMD EPYC).", "r²SCAN single point of the closed cell, in VASP, 3 runs (7 to 9 atoms): 52 to 101 s each on 16 vCPUs (AMD EPYC).", "r²SCAN single point of a slab, in VASP, 4 runs (7 to 9 atoms): 78 to 480 s each on 16 vCPUs (AMD EPYC, Intel Xeon).", "r²SCAN single point of a partly opened cut, in VASP, 12 runs (7 to 9 atoms): 59 to 120 s each on 16 vCPUs (AMD EPYC, Intel Xeon).", "PBEsol relaxation of the crystal, in VASP (1 atoms): 20 s on 16 vCPUs (AMD EPYC).", "PBEsol single point of the closed cell, in VASP, 2 runs (7 to 9 atoms): 28 to 31 s each on 16 vCPUs (AMD EPYC, Intel Xeon).", "PBEsol single point of a slab, in VASP, 4 runs (7 to 9 atoms): 22 to 135 s each on 16 vCPUs (AMD EPYC, Intel Xeon).", "PBEsol single point of a partly opened cut, in VASP, 2 runs (7 to 9 atoms): 39 to 44 s each on 16 vCPUs (AMD EPYC).", "RPBE relaxation of the crystal, in VASP (1 atoms): 23 s on 16 vCPUs (AMD EPYC).", "RPBE single point of the closed cell, in VASP, 2 runs (7 to 9 atoms): 25 to 35 s each on 16 vCPUs (AMD EPYC).", "RPBE single point of a slab, in VASP, 4 runs (7 to 9 atoms): 18 to 130 s each on 16 vCPUs (AMD EPYC, Intel Xeon).", "RPBE single point of a partly opened cut, in VASP, 2 runs (7 to 9 atoms): 36 to 40 s each on 16 vCPUs (AMD EPYC, Intel Xeon).", "r²SCAN+rVV10 single point of the closed cell, in VASP, 2 runs (7 to 9 atoms): 85 to 105 s each on 16 vCPUs (AMD EPYC, Intel Xeon).", "r²SCAN+rVV10 single point of a slab, in VASP, 4 runs (7 to 9 atoms): 72 to 336 s each on 16 vCPUs (AMD EPYC).", "r²SCAN+rVV10 single point of a partly opened cut, in VASP, 2 runs (7 to 9 atoms): 164 to 205 s each on 16 vCPUs (AMD EPYC).", "a search of a guest's sites in the crystal on the learned potential PET-MAD (7 atoms): 73 s on 16 vCPUs (Intel Xeon).", "r²SCAN relaxation of the crystal with its guest, in VASP (9 atoms): 108 s on 16 vCPUs (AMD EPYC).", "r²SCAN relaxation of the crystal with its guest, from a shake, in VASP (9 atoms): 648 s on 16 vCPUs (AMD EPYC)."]}